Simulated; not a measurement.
{"formula": "FrLuZnTe3", "space_group": "Cmcm", "property": "Bader charges", "method": {"name": "r²SCAN+rVV10, with Bader's analysis of the density", "program": "our DFT code", "known_error": "In our tests on over 100 crystals, our DFT code's and VASP's mean charges of an element differed by 0.01 e in the median, and by about 0.3 e at most, in perchlorates, where our DFT code's match a calculation with all the electrons."}, "notes": ["Sites are numbered by element in the order of the structure's list, and are given only where an element's atoms differ by 0.05 e or more.", "A Bader charge is not an oxidation state: in a salt it's usually smaller, and in an alloy it also counts how the atoms share the space.", "Our own script averages the atoms' charges, and gives any maximum of the density on a bond between two like atoms of a non-metal or metalloid to those atoms.", "The values leave out spin–orbit coupling.", "The remaining notes are on the crystal's structure and ground state.", "Nearly all the compounds of Fr from which the hull is built are copies of like elements' compounds, so a missing competing phase is likelier than usual.", "The gap in r²SCAN+rVV10 is typically 20 to 30% too narrow, by our tests.", "With spin–orbit coupling a gap in r²SCAN+rVV10 is usually too narrow, so it needn't be nearer the real one than the gap without."], "values": {"mean_charges_e": {"Fr": 0.79, "Lu": 1.82, "Zn": 0.54, "Te": -1.05}, "charges_of_unlike_sites_e": {"Te1": -1.0, "Te2": -1.07}, "mean_basin_volumes_Å3": {"Fr": 43.2, "Lu": 15.7, "Zn": 16.2, "Te": 45.9}}, "structure": {"cell": {"a": 4.332, "b": 17.098, "c": 11.487}, "sites": [["Fr", "4c", 0, 0.2555, 0.25], ["Lu", "4a", 0, 0, 0], ["Zn", "4c", 0, 0.54, 0.25], ["Te", "4c", 0, 0.9438, 0.25], ["Te", "8f", 0, 0.3813, 0.5534]], "relaxed_in": "r²SCAN+rVV10", "starting_structure": "a guess, made by putting other elements into another crystal's structure, with its cell estimated from like compounds, by learned potentials and a fit to DFT's volumes"}, "ground_state": {"method": "r²SCAN+rVV10", "program": "our DFT code", "energy_above_hull_meV_per_atom": 0, "magnetic_order": "none"}, "run_times": {"this_property": ["Our DFT code, r²SCAN+rVV10 single point with Bader charges (12 atoms, 120 k-points): 72 s on 4 vCPUs (Intel Xeon)."]}}